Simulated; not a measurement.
{"material": "I4/mcm CuAl₂(211) on Ibam Ba₂ZnSb₂(011)", "family": "metals on semiconductors and insulators", "design": {"substrate": "Ba2ZnSb2", "film": "CuAl2", "fit": 1}, "method": "One abrupt interface between two stoichiometric slabs in vacuum, at 0 K, with the film strained to the substrate. Indices are on the axes of each space group's standard setting. Each crystal was relaxed beforehand in r²SCAN+rVV10 in VASP. The learned potential PET-MAD ranked its faces and endings, and with D3 chose the arrangement, and but for magnetic metals and some other magnets set the film's thinning and inner displacements and each slab's far face, which DFT holds as they are. r²SCAN+rVV10 in our DFT code (PAW, 480 eV, dipole correction) relaxed up to 6 Å on each side of the interface, and the same atoms of each slab alone, for up to three pairs of endings. The values are those of the pair with the highest work of separation less the cost of its two cuts, which is the potential's less what the bare slabs gain in DFT. Band edges are those of the unstrained bulk crystals in HSE06, plus any spin–orbit shift from r²SCAN in VASP, lined up by the atoms' potentials in each slab's middle, and followed to the interface along any field there.", "check_against_measurements": {"summary": "The barriers were compared with published measurements on 249 pairs, whatever face was measured and with a pair's two barriers related by its measured gap, and were 0.45 eV off for electrons and 0.53 for holes (root mean square), with the largest misses on wide gaps. Their differences between two substrates under one metal beat predicting none, though for electrons only narrowly without the gaps of over 5 eV, but those between two metals on one substrate didn't: they were 0.44 eV off against 0.38, though 70% of those measured at 0.2 eV or more had the right sign. The works were compared with those of 62 pairs, mostly from liquid drops on ceramics or glass and then raised by 28% (the median by which the solid metals' calculated surface energies exceed their liquids' measured surface tensions), and were 0.76 J/m² too high on average, most of all on nitrides, SiC and diamond, and their differences were worse than predicting none (1.04 against 0.54 J/m²). The dipole is unchecked. Where two metals' barriers were calculated to differ by 0.65 eV or more, the measured difference was typically a third of that, so a ranking of metals is the calculation's, and may not hold in real contacts. The 25 electron barriers that were calculated at 0.6 eV or less, with 1.5 eV or more for holes, were 0.5 eV too low on average. About a fifth of the library was added after this comparison: most of its magnets, ordered alloys and semimetals, every crystal of over 24 atoms, and those with Pr, Nd or a noble gas. Eleven electron barriers with those metals, seven of them Cr's, were then 0.77 eV off, or 0.43 without Cr on BN, which was 2.2 eV too low. Three more were stopped unfinished.", "properties": {"electron barrier": {"bar": "missed, with an error in a change of substrate of 0.63 eV, against a bar of 0.40 and 1.31 for predicting no change", "least_change_taken_as_resolved": "0.65 eV"}, "hole barrier": {"bar": "missed, with an error in a change of substrate of 0.80 eV, against a bar of 0.40 and 1.71 for predicting no change", "least_change_taken_as_resolved": "0.8 eV"}}, "failed": {"a barrier's change between two metals on one substrate": "an error of 0.44 eV, against a bar of 0.40 and 0.38 for predicting no change", "work of separation": "an error in a change of 1.04 J/m², against a bar of 0.45 and 0.54 for predicting no change"}}, "known_limit": "Against measurements of liquid metals on crystals with a gap, this method's works of separation did worse than predicting no change. They are those of ideal, clean faces, and can be many times the measured ones, above all on diamond, SiC and nitrides. Our DFT code often warns that a k-mesh, which is shifted off Γ, lacks the crystal's symmetry. For 107 bulk crystals with that warning, the HSE06 gaps were within 0.1 eV of VASP's. Its effect on the slabs is untested.", "warnings": ["Nothing tests how far the two crystals would react in time, or whether this interface could be grown. Other faces, endings or oxygen contents can give very different values."], "caution": "Some of these results are doubtful; see the notes after them.", "substrate": {"formula": "Ba2ZnSb2", "space_group": "Ibam", "lattice_lengths_A": [7.205, 14.174, 6.968], "face": "(011)", "cells_in_the_ending": 1, "outer_planes_before_relaxing": "BaSb, Zn at 0.9 Å, BaSb at 1.7 Å", "on_the_relaxed_bare_face": "each element's outermost atom lies at a depth of 0.0 Å for Sb, 0.3 Å for Ba and 0.4 Å for Zn", "hse06_gap_eV": 0.62, "r2scan_rvv10_gap_without_spin_orbit_coupling_eV": 0.56, "spin_orbit_coupling_included": true, "bare_ionisation_energy_eV": 3.6, "bare_electron_affinity_eV": 2.98}, "film": {"formula": "CuAl2", "space_group": "I4/mcm", "lattice_lengths_A": [5.99, 5.99, 4.791], "face": "(211)", "cells_in_the_ending": 1, "outer_planes_before_relaxing": "CuAl, Al₂ at 0.6 Å, CuAl at 1.1 Å, CuAl at 2.4 Å", "on_the_relaxed_bare_face": "each element's outermost atom lies at a depth of 0.0 Å for Cu and 0.4 Å for Al", "note": "The lattice lengths are the unstrained crystal's, and the bare levels the strained film's.", "bare_work_function_eV": 4.23}, "fit": "3 cells of CuAl₂(211) on 2 of Ba₂ZnSb₂(011), with [11-3] along [1-11], in 113.8 Å² and 170 atoms; the film is strained by +4.6% and −1.4% in the plane and −1.6% along its normal", "values": {"electron_barrier_eV": 0.61, "hole_barrier_eV": 0.0, "work_of_separation_J_per_m2": 1.19, "shortest_distance_across_A": 2.48, "interface_dipole_eV": 0.63}, "standard_errors": {"electron_barrier_eV": 0.2, "hole_barrier_eV": 0.2, "interface_dipole_eV": 0.2}, "definitions": {"electron_barrier_eV": "The substrate's conduction edge less the Fermi level.", "hole_barrier_eV": "The Fermi level less the substrate's valence edge.", "work_of_separation_J_per_m2": "The energy to part the interface into two relaxed slabs, with the film still strained.", "shortest_distance_across_A": "The shortest distance between an atom of the substrate and one of the film.", "interface_dipole_eV": "How far joining raises the film's levels against the substrate's, from where a common vacuum level puts them.", "standard_errors": "Rough allowances for tied endings, a field in a slab, charge in r²SCAN's bands or a semimetal's gap on the k-mesh. They aren't statistical, and leave out the method's own error."}, "search": ["the learned potential PET-MAD, with D3's dispersion, relaxed 32 placings, and has a work of separation of 1.32 J/m² for this one", "Ba₂ZnSb₂ ends, before relaxing and in one cell of its face, in BaSb, Zn at 0.9 Å, BaSb at 1.7 Å", "CuAl₂ ends, before relaxing and in one cell of its face, in CuAl, Al₂ at 0.6 Å, CuAl at 1.1 Å, CuAl at 2.4 Å"], "other_endings": [], "bonding": "shortest distance across 2.48 Å (Cu–Zn, the film's atom first); contacts within 1.17 times their covalent radii and 0.7 Å of both atoms' shortest: Cu–Zn 3.5 per nm² at 2.48–2.75 Å, Al–Zn 3.5 per nm² at 2.56–2.76 Å, Cu–Sb 1.8 per nm² at 2.67–2.69 Å, Al–Sb 5.3 per nm² at 2.72–3.00 Å, Cu–Ba 1.8 per nm² at 3.20–3.93 Å, Al–Ba 3.5 per nm² at 3.21–3.82 Å", "structure": {"cell_A": [[-3.602, 7.897, 0.0], [-10.807, -7.897, 0.0], [0.0, 0.0, 50.4]], "symbols": "Sb Ba Zn Ba Sb Sb Ba Zn Ba Sb Sb Ba Zn Ba Sb Sb Ba Zn Ba Sb Sb Ba Zn Ba Sb Sb Ba Zn Ba Sb Sb Ba Zn Ba Sb Sb Ba Zn Ba Sb Sb Ba Zn Ba Sb Sb Ba Zn Ba Sb Sb Ba Zn Ba Sb Sb Ba Zn Ba Sb Sb Ba Zn Ba Sb Sb Ba Zn Ba Sb Sb Ba Zn Ba Sb Sb Ba Zn Ba Sb Cu Al Al Al Al Cu Cu Al Al Al Al Cu Cu Al Al Al Al Cu Cu Al Al Al Al Cu Cu Al Al Al Al Cu Cu Al Al Al Al Cu Cu Al Al Al Al Cu Cu Al Al Al Al Cu Cu Al Al Al Al Cu Cu Al Al Al Al Cu Cu Al Al Al Al Cu Cu Al Al Al Al Cu Cu Al Al Al Al Cu Cu Al Al Al Al Cu Cu Al Al Al Al Cu", "substrate_atoms": 80, "positions_from_the_learned_potential_A": [[-1.52, 2.04, 7.48], [-5.17, 1.74, 7.66], [-11.31, -3.7, 8.38], [-8.68, -1.04, 9.05], [-12.25, -1.4, 9.21], [-9.37, -4.2, 10.47], [-2.28, 3.24, 10.84], [-10.84, -2.1, 11.44], [-5.75, 0.46, 12.15], [-2.12, 0.08, 12.32], [-12.29, -2.73, 13.7], [-8.67, -3.07, 13.86], [-10.81, -0.56, 14.57], [-1.46, 1.95, 15.28], [-5.08, 1.62, 15.44], [-9.33, -1.19, 16.83], [-12.95, -1.53, 16.99], [-3.6, 0.98, 17.7], [-9.34, -4.41, 18.41], [-2.12, 3.15, 18.57], [-5.08, 0.34, 19.95], [-1.46, 0.01, 20.12], [-3.6, 2.52, 20.83], [-12.27, -2.87, 21.53], [-8.68, -3.21, 21.7], [-2.12, 1.88, 23.08], [-5.74, 1.55, 23.24], [-3.6, 4.05, 23.95], [-9.34, -1.33, 24.66], [-12.93, -1.67, 24.82], [-5.0, 3.47, 26.27], [-12.2, -4.75, 26.35], [-3.59, 5.67, 27.12], [-5.07, 0.22, 27.8], [-8.66, -0.15, 27.8], [-12.77, -2.78, 29.37], [-9.08, -2.75, 30.01], [-13.6, -1.24, 31.35], [-1.55, 1.85, 30.49], [-5.17, 1.62, 31.13], [-8.72, 2.04, 7.48], [-8.77, -6.16, 7.66], [-7.71, 4.19, 8.38], [-1.47, -1.04, 9.05], [-5.05, -1.4, 9.21], [-5.77, 3.7, 10.47], [-9.48, 3.24, 10.84], [-3.63, -2.1, 11.44], [-12.95, 0.46, 12.15], [-9.33, 0.08, 12.32], [-5.08, -2.73, 13.7], [-5.07, 4.83, 13.86], [-3.6, -0.56, 14.57], [-8.67, 1.95, 15.28], [-8.68, -6.28, 15.44], [-2.12, -1.19, 16.83], [-5.74, -1.53, 16.99], [-10.81, 0.98, 17.7], [-5.74, 3.49, 18.41], [-9.33, 3.15, 18.57], [-12.29, 0.34, 19.95], [-8.67, 0.01, 20.12], [-10.81, 2.52, 20.83], [-5.07, -2.87, 21.53], [-5.08, 4.69, 21.7], [-9.33, 1.88, 23.08], [-9.34, -6.35, 23.24], [-7.2, -3.84, 23.95], [-2.14, -1.33, 24.66], [-5.73, -1.67, 24.82], [-8.63, -4.45, 26.23], [-8.56, 3.05, 26.25], [-7.22, -2.31, 27.09], [-12.27, 0.28, 27.79], [-1.49, -0.08, 27.77], [-5.44, -3.06, 29.07], [-5.52, 5.04, 29.8], [-5.63, -2.31, 31.46], [-8.85, 1.71, 30.53], [-8.77, -6.39, 31.14], [-7.29, -0.92, 42.92], [-8.23, 3.36, 42.5], [-6.22, 1.18, 42.25], [-9.7, -1.38, 42.39], [-5.89, 4.68, 42.17], [-8.6, 0.91, 41.91], [-5.04, 2.72, 40.71], [-7.4, -0.92, 40.46], [-5.04, -2.94, 40.14], [-7.46, 2.36, 39.96], [-9.86, 0.31, 39.76], [-6.23, 4.55, 39.56], [-3.85, -1.55, 38.4], [-5.0, 2.69, 38.2], [-7.43, 0.66, 37.92], [-5.06, 5.94, 37.77], [-7.49, 3.93, 37.5], [-9.86, 0.24, 37.25], [-6.24, 2.07, 36.11], [-3.8, -1.55, 35.94], [-4.96, 4.22, 35.67], [-8.66, 1.75, 35.61], [-6.31, -0.29, 35.14], [-7.41, 3.96, 35.04], [-5.0, -1.96, 33.81], [-6.7, 2.03, 33.58], [-8.77, -0.01, 33.51], [-6.22, 5.45, 33.48], [-8.88, 3.57, 33.16], [-6.41, -0.23, 32.6], [-2.49, -0.92, 42.92], [-3.43, 3.36, 42.5], [-1.42, 1.18, 42.25], [-4.9, -1.38, 42.39], [-11.9, -3.22, 42.17], [-3.8, 0.91, 41.91], [-11.04, -5.17, 40.71], [-2.6, -0.92, 40.46], [-3.84, 4.96, 40.14], [-2.65, 2.36, 39.96], [-5.06, 0.31, 39.76], [-12.23, -3.34, 39.56], [-13.45, -1.55, 38.4], [-11.01, -5.21, 38.2], [-2.63, 0.66, 37.92], [-11.06, -1.96, 37.77], [-2.68, 3.91, 37.49], [-5.05, 0.26, 37.24], [-1.46, 2.04, 36.16], [-13.39, -1.68, 35.9], [-11.02, -3.58, 35.64], [-3.84, 1.57, 35.44], [-1.42, -0.49, 35.22], [-2.58, 3.84, 34.96], [-3.76, 5.54, 33.64], [-1.52, 1.82, 33.73], [-3.73, 0.11, 33.09], [-12.15, -2.83, 33.08], [-3.98, 3.12, 33.09], [-1.35, -0.49, 32.68], [-12.1, -0.92, 42.92], [-9.43, -4.53, 42.5], [-11.02, 1.18, 42.25], [-3.7, 6.52, 42.39], [-7.09, -3.22, 42.17], [-9.81, -6.98, 41.91], [-9.84, 2.72, 40.71], [-12.2, -0.92, 40.46], [-9.85, -2.94, 40.14], [-8.66, -5.54, 39.96], [-0.26, 0.31, 39.76], [-7.43, -3.34, 39.56], [-8.65, -1.55, 38.4], [-9.81, 2.69, 38.2], [-12.23, 0.66, 37.92], [-6.26, -1.96, 37.77], [-8.69, -3.97, 37.46], [-0.22, 0.24, 37.25], [-11.07, 2.07, 36.15], [-8.65, -1.62, 35.88], [-6.23, -3.58, 35.67], [-9.85, -6.14, 35.56], [-11.13, -0.39, 35.16], [-8.61, -4.03, 34.91], [-9.86, -2.28, 33.67], [-10.93, 1.98, 33.62], [-13.48, -0.01, 33.59], [-7.41, -2.43, 33.4], [-10.05, -4.79, 33.05], [-11.15, -0.39, 32.65]], "relaxed_positions_A": [[-1.52, 2.04, 7.48], [-5.17, 1.74, 7.66], [-11.31, -3.7, 8.38], [-8.68, -1.04, 9.05], [-12.25, -1.4, 9.21], [-9.37, -4.2, 10.47], [-2.28, 3.24, 10.84], [-10.84, -2.1, 11.44], [-5.75, 0.46, 12.15], [-2.12, 0.08, 12.32], [-12.29, -2.73, 13.7], [-8.67, -3.07, 13.86], [-10.81, -0.56, 14.57], [-1.46, 1.95, 15.28], [-5.08, 1.62, 15.44], [-9.33, -1.19, 16.83], [-12.95, -1.53, 16.99], [-3.6, 0.98, 17.7], [-9.34, -4.41, 18.41], [-2.12, 3.15, 18.57], [-5.08, 0.34, 19.95], [-1.46, 0.01, 20.12], [-3.6, 2.52, 20.83], [-12.27, -2.87, 21.53], [-8.68, -3.21, 21.7], [-2.12, 1.88, 23.08], [-5.74, 1.55, 23.24], [-3.6, 4.05, 23.95], [-9.34, -1.33, 24.66], [-12.93, -1.67, 24.82], [-5.02, 3.44, 26.28], [-12.23, -4.76, 26.35], [-3.59, 5.65, 27.11], [-5.07, 0.19, 27.8], [-8.66, -0.14, 27.79], [-12.79, -2.83, 29.4], [-9.07, -2.84, 29.88], [-13.67, -1.25, 31.33], [-1.55, 1.83, 30.5], [-5.15, 1.63, 31.18], [-8.72, 2.04, 7.48], [-8.77, -6.16, 7.66], [-7.71, 4.19, 8.38], [-1.47, -1.04, 9.05], [-5.05, -1.4, 9.21], [-5.77, 3.7, 10.47], [-9.48, 3.24, 10.84], [-3.63, -2.1, 11.44], [-12.95, 0.46, 12.15], [-9.33, 0.08, 12.32], [-5.08, -2.73, 13.7], [-5.07, 4.83, 13.86], [-3.6, -0.56, 14.57], [-8.67, 1.95, 15.28], [-8.68, -6.28, 15.44], [-2.12, -1.19, 16.83], [-5.74, -1.53, 16.99], [-10.81, 0.98, 17.7], [-5.74, 3.49, 18.41], [-9.33, 3.15, 18.57], [-12.29, 0.34, 19.95], [-8.67, 0.01, 20.12], [-10.81, 2.52, 20.83], [-5.07, -2.87, 21.53], [-5.08, 4.69, 21.7], [-9.33, 1.88, 23.08], [-9.34, -6.35, 23.24], [-7.2, -3.84, 23.95], [-2.14, -1.33, 24.66], [-5.73, -1.67, 24.82], [-8.66, -4.47, 26.26], [-8.59, 3.04, 26.25], [-7.21, -2.32, 27.07], [-12.27, 0.23, 27.79], [-1.48, -0.08, 27.78], [-5.45, -3.08, 29.08], [-5.54, 4.99, 29.72], [-5.61, -2.34, 31.46], [-8.79, 1.67, 30.54], [-8.73, -6.44, 31.18], [-7.33, -0.89, 42.96], [-8.26, 3.39, 42.54], [-6.26, 1.2, 42.29], [-9.74, -1.36, 42.42], [-5.93, 4.7, 42.21], [-8.64, 0.94, 41.94], [-5.08, 2.75, 40.75], [-7.44, -0.9, 40.5], [-5.08, -2.91, 40.18], [-7.49, 2.38, 40.0], [-9.9, 0.33, 39.8], [-6.26, 4.58, 39.6], [-3.88, -1.52, 38.44], [-5.04, 2.71, 38.23], [-7.46, 0.68, 37.95], [-5.09, 5.96, 37.8], [-7.51, 3.94, 37.52], [-9.88, 0.26, 37.29], [-6.25, 2.07, 36.13], [-3.83, -1.52, 35.97], [-4.97, 4.24, 35.7], [-8.68, 1.75, 35.65], [-6.32, -0.32, 35.2], [-7.4, 3.97, 35.04], [-5.03, -2.0, 33.86], [-6.68, 1.98, 33.61], [-8.74, -0.02, 33.54], [-6.25, 5.46, 33.44], [-8.85, 3.54, 33.15], [-6.37, -0.26, 32.65], [-2.52, -0.89, 42.96], [-3.46, 3.39, 42.54], [-1.45, 1.2, 42.29], [-4.93, -1.36, 42.42], [-11.93, -3.19, 42.21], [-3.84, 0.94, 41.94], [-11.08, -5.15, 40.75], [-2.63, -0.9, 40.5], [-3.88, 4.99, 40.18], [-2.69, 2.38, 40.0], [-5.1, 0.33, 39.8], [-12.27, -3.32, 39.6], [-13.49, -1.52, 38.44], [-11.04, -5.19, 38.23], [-2.66, 0.68, 37.95], [-11.09, -1.94, 37.8], [-2.69, 3.92, 37.51], [-5.07, 0.28, 37.29], [-1.47, 2.07, 36.2], [-13.43, -1.66, 35.95], [-11.02, -3.55, 35.67], [-3.83, 1.57, 35.5], [-1.45, -0.46, 35.26], [-2.56, 3.87, 34.97], [-3.78, 5.55, 33.68], [-1.44, 1.84, 33.76], [-3.75, 0.1, 33.18], [-12.16, -2.74, 33.09], [-3.97, 3.09, 33.16], [-1.37, -0.48, 32.7], [-12.13, -0.89, 42.96], [-9.47, -4.51, 42.54], [-11.06, 1.2, 42.29], [-3.73, 6.54, 42.42], [-7.13, -3.19, 42.21], [-9.84, -6.96, 41.94], [-9.88, 2.75, 40.75], [-12.24, -0.9, 40.5], [-9.88, -2.91, 40.18], [-8.69, -5.51, 40.0], [-0.29, 0.33, 39.8], [-7.46, -3.32, 39.6], [-8.68, -1.52, 38.44], [-9.84, 2.71, 38.23], [-12.27, 0.68, 37.95], [-6.29, -1.94, 37.8], [-8.7, -3.96, 37.49], [-0.24, 0.26, 37.28], [-11.08, 2.08, 36.17], [-8.65, -1.61, 35.92], [-6.24, -3.54, 35.69], [-9.87, -6.16, 35.59], [-11.14, -0.4, 35.21], [-8.61, -4.04, 34.95], [-9.85, -2.28, 33.69], [-10.93, 1.98, 33.64], [-13.5, 0.02, 33.55], [-7.44, -2.48, 33.34], [-10.02, -4.74, 33.04], [-11.13, -0.38, 32.71]], "largest_force_eV_per_A": 0.02}, "notes_on_the_results": {"warnings": ["The Fermi level has reached r²SCAN's own valence band, whose carriers hold it back, so the barriers are less sure. The edges are read just behind the relaxed atoms.", "The joined cell has rearranged, moving an atom of Zn in Ba₂ZnSb₂ by 2.6 Å, and another search could end elsewhere.", "The crystals have begun to react or mix, and the values include that. These atoms have lost at least half of their shortest bonds to their own crystal, and are bonded to the other: 1 Sb of Ba₂ZnSb₂ (from Zn to Cu) and 1 Zn of Ba₂ZnSb₂ (from Sb to Cu).", "Alone, the slab of Ba₂ZnSb₂ has rearranged, moving an atom of Zn by 1.6 Å. Its bare levels are that slab's, and the work is measured against it."]}, "run_times": ["structure search with the learned potential PET-MAD and D3 (170 atoms): 291 s on 16 vCPUs (AMD EPYC).", "r²SCAN+rVV10 potentials and edges of a bulk crystal in our DFT code (10 atoms): 10 s on 16 vCPUs (AMD EPYC).", "HSE06 band edges of a bulk crystal in our DFT code (10 atoms): 20 s on 16 vCPUs (AMD EPYC).", "r²SCAN+rVV10 relaxation of a slab in our DFT code, 3 runs (80 to 170 atoms): 128 to 631 s each on 16 vCPUs (AMD EPYC, Intel Xeon).", "r²SCAN+rVV10 single point of a slab in our DFT code (170 atoms): 269 s on 60 vCPUs (AMD EPYC).", "r²SCAN+rVV10 single point of a slab in our DFT code, 2 runs (80 to 90 atoms): 105 to 356 s each on 16 vCPUs (AMD EPYC)."]}